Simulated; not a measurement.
{"property": "how strain changes a point defect's energies", "host": "β-Ga2O3", "formula": "Ga2O3", "defect": "F on a site of O paired with Li on a site of Ga", "symbol": "F_O–Li_Ga", "method": "Plane-wave PAW DFT, in a supercell of 170 sites with one k-point away from Γ, Gaussian smearing of 0.01 eV and no symmetry, at 0 K and without vibrations, dispersion or spin–orbit coupling. Each charge starts from its own lowest site, structure and spin, which a search of many sites, rebonded shapes and random moves had found in r²SCAN and HSE06, without strain and with an older build. HSE06 relaxed the atoms to 0.005 eV/Å without strain, and to 0.01 at each strain of the series. DD-r²SCAN and r²SCAN each moved the atoms again, without strain. Each method has its own lattice and elastic constants, and its cutoff's middle is 510 eV in HSE06, 570 eV in DD-r²SCAN and 570 eV in r²SCAN. DD-r²SCAN is a dielectric-dependent global hybrid on r²SCAN, whose 26.5% of exact exchange is the inverse of r²SCAN's optical permittivity. G₀W₀ gives only the slope of the host's gap, on r²SCAN's orbitals and lattice and among 4×2×2 k-points, and warned that its gap or screening isn't converged. Each relaxed cell was searched for lower electronic states, with an open shell's net spin held. A strained one starts from the unstrained structure and magnetic order, so another form may come lower under strain. Dipoles come from the stress less the perfect supercell's, averaged over the defect's own symmetry. Charged formation energies have Kumagai and Oba's correction, with r²SCAN's static permittivity and its slope in the strain. Their dipoles take the band edge's own slope, in place of the program's estimated offset.", "known_error": "Against measurements, and as a share of their mean size, HSE06 missed the volumes of 12 dopants in Si, Ge, GaAs and diamond by 20% on average, the pressure shifts of 16 levels in Si, Ge, GaAs and InP by 19%, and the traceless dipoles of 6 defects in Si and diamond by 26%, with every clear sign right. Most of those levels' shifts are largely the band's own. No other host was checked, and so no oxide or nitride.", "definitions": "Strain and stress are positive in tension. The conventional cell's a lies along x and its b in the plane of x and y, and tensors are listed as xx, yy, zz, yz, xz and xy. The elastic dipole is minus the formation energy's slope in the strain, with the atoms' chemical potentials fixed. The relaxation volume is that energy's slope in the pressure, where 1 Å³ is 6.24 meV/GPa. It's the crystal's change of volume at a fixed number of sites. An atom's listed neighbours are only its nearest, and may leave out bonds that are over about a tenth longer. A charged defect's values depend on where its electrons go, and have the Fermi level tied to the valence band's top unless they name the conduction band. Where a strain splits either edge, dipoles and slopes take its mean, while the series takes the highest valence state and the lowest conduction one. Under biaxial strain the crystal is a film on the named plane with a free face, and under uniaxial stress a bar along the named direction with free sides, both by linear elasticity. The values hold only for the printed form and its copies under the host's symmetry. Any form on an unlike site or along an unlike bond wasn't strained, though it can lie close in energy and have slopes of the other sign.", "notes": ["By the search it can also take the charge +2, at which it wasn't strained.", "All the methods share a supercell and k-point that needn't have the host's symmetry. Where an unpaired electron has nearly equal orbitals to choose from, that can pick one or turn the dipole."], "host_crystal": {"space_group": "C2/m", "a_b_c_Å": {"HSE06": [12.279, 3.042, 5.808], "DD-r²SCAN": [12.163, 3.017, 5.77], "r²SCAN": [12.256, 3.04, 5.809]}, "β_in_HSE06_degrees": 103.8, "volume_per_atom_Å3": {"HSE06": 10.53, "DD-r²SCAN": 10.28, "r²SCAN": 10.51}, "bulk_modulus_GPa": {"HSE06": 181, "DD-r²SCAN": 197, "r²SCAN": 181}, "elastic_constants_in_HSE06_GPa": {"C11": 246, "C12": 127, "C13": 135, "C15": -19, "C22": 357, "C23": 81, "C25": 14, "C33": 358, "C35": 8, "C44": 52, "C46": 18, "C55": 76, "C66": 99}, "band_gap_eV": {"HSE06": 4.19, "DD-r²SCAN": 5.74, "r²SCAN": 3.02}, "gap_under_pressure_meV_per_GPa": {"HSE06": 46.3, "DD-r²SCAN": 44.7, "r²SCAN": 45.0, "G₀W₀": 53.8}, "dipole_to_add_per_unit_charge_for_the_conduction_band_in_HSE06_eV": [8.4, 7.8, 9.0, 0.0, -0.6, 0.0]}, "states": [{"charge": 1, "net_spin_μB": 2, "structure_in_HSE06": {"point_group_within_0.04_Å": "m", "in_words": "One Li has 3 O at 1.83 to 1.94 Å and 1 F at 1.88 Å, and lies 0.17 Å from a site of Ga, which in the perfect crystal has 4 neighbours at a mean 1.84 Å. One F has 1 Li at 1.88 Å and 2 Ga at 2.04 Å, and lies on a site of O, which in the perfect crystal has 3 neighbours at a mean 1.91 Å. The largest moments, in μB, are 0.78 on O and 0.78 on O.", "nearest_atoms_Å": ["Li -0.14 0.00 -0.93", "F 0.13 0.00 0.93", "O 1.14 -0.01 -2.24", "O -1.28 1.53 -1.24", "O -1.28 -1.54 -1.25", "Ga -0.20 1.58 2.18", "Ga -0.20 -1.58 2.17"]}, "Bader_charges_and_volumes_in_HSE06": "Li +0.90 e and 2.9 Å³; F -0.82 e and 13.2 Å³; the perfect host's Ga +2.01 e and 7.7 Å³; the perfect host's O -1.34 e and 12.4 Å³", "elastic_dipole_eV": {"HSE06": [6.8, 3.4, -1.4, 0.0, 1.4, 0.0], "DD-r²SCAN": [6.2, 2.9, 0.0, 0.0, 1.6, 0.0], "r²SCAN": [5.7, 2.9, -2.5, 0.0, 1.6, 0.0]}, "relaxation_volume_Å3": {"HSE06": 3.2, "DD-r²SCAN": 2.9, "r²SCAN": 2.4}, "relaxation_volume_with_the_Fermi_level_at_the_conduction_band_Å3": {"HSE06": 10.6, "DD-r²SCAN": 10.1, "r²SCAN": 9.7}, "slopes_of_the_formation_energy": {"meV_per_%_of_biaxial_strain": {"(0 0 1)": {"HSE06": -113, "DD-r²SCAN": -93, "r²SCAN": -105}}, "meV_per_%_of_strain_under_uniaxial_stress": {"[1 0 0]": {"HSE06": -67, "DD-r²SCAN": -59, "r²SCAN": -62}}}}, {"charge": 0, "net_spin_μB": 1, "structure_in_HSE06": {"point_group_within_0.04_Å": "1", "in_words": "One Li has 3 O at 1.82 to 1.95 Å and 1 F at 1.94 Å, and lies 0.15 Å from a site of Ga, which in the perfect crystal has 4 neighbours at a mean 1.84 Å. One F has 1 Li at 1.94 Å and 2 Ga at 2.02 to 2.03 Å, and lies on a site of O, which in the perfect crystal has 3 neighbours at a mean 1.91 Å. The largest moments, in μB, are 0.79 on O.", "nearest_atoms_Å": ["Li -0.19 -0.04 -0.95", "F 0.18 0.04 0.95", "O -1.29 -1.48 -1.14", "O 1.17 0.04 -2.23", "O -1.24 1.58 -1.22", "Ga -0.15 1.61 2.18", "Ga -0.17 -1.55 2.16"]}, "Bader_charges_and_volumes_in_HSE06": "Li +0.89 e and 2.9 Å³; F -0.82 e and 13.1 Å³", "elastic_dipole_eV": {"HSE06": [3.4, 1.7, -0.5, -0.2, 0.3, 0.1], "DD-r²SCAN": [3.1, 1.2, -0.1, -0.1, 0.5, 0.1], "r²SCAN": [2.9, 1.3, -1.4, -0.3, 0.6, 0.1]}, "relaxation_volume_Å3": {"HSE06": 1.6, "DD-r²SCAN": 1.4, "r²SCAN": 1.2}, "slopes_of_the_formation_energy": {"meV_per_%_of_biaxial_strain": {"(0 0 1)": {"HSE06": -54, "DD-r²SCAN": -45, "r²SCAN": -52}}, "meV_per_%_of_strain_under_uniaxial_stress": {"[1 0 0]": {"HSE06": -31, "DD-r²SCAN": -29, "r²SCAN": -32}}}}, {"charge": -1, "net_spin_μB": 0, "structure_in_HSE06": {"point_group_within_0.1_Å": "m", "in_words": "One Li has 3 O at 1.83 to 1.92 Å and 1 F at 2.02 Å, and lies 0.15 Å from a site of Ga, which in the perfect crystal has 4 neighbours at a mean 1.84 Å. One F has 2 Ga at 2.01 Å and 1 Li at 2.02 Å, and lies on a site of O, which in the perfect crystal has 3 neighbours at a mean 1.91 Å.", "nearest_atoms_Å": ["Li -0.25 0.00 -0.98", "F 0.23 0.00 0.98", "O -1.25 1.53 -1.13", "O -1.25 -1.53 -1.13", "O 1.21 0.00 -2.23", "Ga -0.11 1.58 2.17", "Ga -0.11 -1.58 2.17"]}, "Bader_charges_and_volumes_in_HSE06": "Li +0.89 e and 2.9 Å³; F -0.81 e and 13.1 Å³", "elastic_dipole_eV": {"HSE06": [0.5, 0.6, 1.1, 0.0, -0.7, 0.0], "DD-r²SCAN": [0.4, 0.2, 0.6, 0.0, -0.6, 0.0], "r²SCAN": [0.5, 0.5, 0.4, 0.0, -0.4, 0.0]}, "relaxation_volume_Å3": {"HSE06": 0.6, "DD-r²SCAN": 0.3, "r²SCAN": 0.4}, "relaxation_volume_with_the_Fermi_level_at_the_conduction_band_Å3": {"HSE06": -6.8, "DD-r²SCAN": -6.9, "r²SCAN": -6.8}, "slopes_of_the_formation_energy": {"meV_per_%_of_biaxial_strain": {"(0 0 1)": {"HSE06": -4, "DD-r²SCAN": -1, "r²SCAN": -7}}, "meV_per_%_of_strain_under_uniaxial_stress": {"[1 0 0]": {"HSE06": 3, "DD-r²SCAN": 1, "r²SCAN": -1}}}}], "levels": [{"transition": "(+1/0)", "above_the_valence_band_eV": {"HSE06": 1.07, "DD-r²SCAN": 1.82, "r²SCAN": 0.32}, "growth_of_its_distance_from_the_valence_band_meV_per_GPa": {"HSE06": -10, "DD-r²SCAN": -10, "r²SCAN": -8}, "growth_of_its_distance_from_the_conduction_band_meV_per_GPa": {"HSE06": 56, "DD-r²SCAN": 54, "r²SCAN": 53}}, {"transition": "(0/-1)", "above_the_valence_band_eV": {"HSE06": 1.35, "DD-r²SCAN": 2.13, "r²SCAN": 0.6}, "growth_of_its_distance_from_the_valence_band_meV_per_GPa": {"HSE06": -7, "DD-r²SCAN": -7, "r²SCAN": -5}, "growth_of_its_distance_from_the_conduction_band_meV_per_GPa": {"HSE06": 53, "DD-r²SCAN": 51, "r²SCAN": 50}}], "agreement_of_the_methods": "Each of the defect's volumes and slopes has 3 methods. Of the 12 that aren't close to zero, they agree on every sign, and their range is a median 14% of the largest size. They agree on the order of the charges' volumes. With r²SCAN in a supercell of 340 sites with its own shape and k-point, the relaxation volume of the charge +1 is 2.4 Å³ against 2.4, which differs by 0% of the host's volume per atom. Its dipole's components change by up to 0.2 eV and its principal values by 0.2, of at most 6.0. With r²SCAN in a supercell of 340 sites with its own shape and k-point, the relaxation volume of the charge 0 is 1.2 Å³ against 1.2, which differs by 0% of the host's volume per atom. Its dipole's components change by up to 0.0 eV and its principal values by 0.0, of at most 3.0. With r²SCAN in a supercell of 340 sites with its own shape and k-point, the relaxation volume of the charge -1 is 0.4 Å³ against 0.4, which differs by 0% of the host's volume per atom. Its dipole's components change by up to 0.1 eV and its principal values by 0.1, of at most 0.9.", "series_in_HSE06": {"hydrostatic_pressure": {"volume_change_%": [-1.5, 0.0, 1.5], "pressure_GPa": [2.8, 0.0, -2.63], "band_gap_eV": [4.316, 4.19, 4.065], "charge_+1": {"change_in_formation_energy_meV": [50, 0, -58], "the_same_at_the_conduction_band_meV": [176, 0, -183], "mean_distance_from_Li_to_its_3_nearest_O_Å": [1.886, 1.902, 1.918], "mean_distance_from_F_to_its_1_nearest_Li_Å": [1.857, 1.878, 1.899]}, "charge_0": {"change_in_formation_energy_meV": [23, 0, -32], "mean_distance_from_Li_to_its_3_nearest_O_Å": [1.866, 1.882, 1.897], "mean_distance_from_F_to_its_1_nearest_Li_Å": [1.915, 1.939, 1.967]}, "charge_-1": {"change_in_formation_energy_meV": [5, 0, -14], "mean_distance_from_Li_to_its_3_nearest_O_Å": [1.847, 1.862, 1.878], "mean_distance_from_F_to_its_2_nearest_Ga_Å": [2.006, 2.011, 2.015]}, "(+1/0)_above_the_valence_band_eV": [1.042, 1.069, 1.095], "(0/-1)_above_the_valence_band_eV": [1.332, 1.35, 1.368]}, "biaxial_strain_on_(0 0 1)": {"strain_%": [-2.0, -1.0, 0.0, 1.0, 2.0], "stress_GPa": [-7.17, -3.62, 0.0, 3.62, 7.17], "volume_change_per_unit_strain": 1.39, "band_gap_eV": [4.386, 4.293, 4.19, 4.038, 3.861], "rise_of_the_valence_top_beyond_its_mean_slope_meV": [-2, -1, 0, 41, 98], "charge_+1": {"change_in_formation_energy_meV": [151, 95, 0, -85, -180], "the_same_at_the_conduction_band_meV": [347, 198, 0, -237, -509], "mean_distance_from_Li_to_its_3_nearest_O_Å": [1.877, 1.888, 1.902, 1.919, 1.939], "mean_distance_from_F_to_its_1_nearest_Li_Å": [1.849, 1.864, 1.878, 1.886, 1.89]}, "charge_0": {"change_in_formation_energy_meV": [62, 43, 0, -65, -150], "mean_distance_from_Li_to_its_3_nearest_O_Å": [1.85, 1.864, 1.882, 1.902, 1.925], "mean_distance_from_F_to_its_1_nearest_Li_Å": [1.919, 1.931, 1.939, 1.943, 1.942]}, "charge_-1": {"change_in_formation_energy_meV": [-16, -2, 0, -52, -136], "mean_distance_from_Li_to_its_3_nearest_O_Å": [1.825, 1.843, 1.862, 1.886, 1.91], "mean_distance_from_F_to_its_2_nearest_Ga_Å": [1.998, 2.004, 2.011, 2.019, 2.029]}, "(+1/0)_above_the_valence_band_eV": [0.979, 1.017, 1.069, 1.089, 1.098], "(0/-1)_above_the_valence_band_eV": [1.272, 1.305, 1.35, 1.363, 1.365]}, "uniaxial_stress_along_[1 0 0]": {"strain_%": [-1.0, 0.0, 1.0], "stress_GPa": [-1.6, 0.0, 1.59], "volume_change_per_unit_strain": 0.39, "band_gap_eV": [4.221, 4.19, 4.157], "charge_+1": {"change_in_formation_energy_meV": [62, 0, -68], "the_same_at_the_conduction_band_meV": [93, 0, -101], "mean_distance_from_Li_to_its_3_nearest_O_Å": [1.901, 1.902, 1.904], "mean_distance_from_F_to_its_1_nearest_Li_Å": [1.872, 1.878, 1.884]}, "charge_0": {"change_in_formation_energy_meV": [29, 0, -34], "mean_distance_from_Li_to_its_3_nearest_O_Å": [1.879, 1.882, 1.884], "mean_distance_from_F_to_its_1_nearest_Li_Å": [1.935, 1.939, 1.943]}, "charge_-1": {"change_in_formation_energy_meV": [-2, 0, -2], "mean_distance_from_Li_to_its_3_nearest_O_Å": [1.858, 1.862, 1.867], "mean_distance_from_F_to_its_2_nearest_Ga_Å": [2.016, 2.011, 2.007]}, "(+1/0)_above_the_valence_band_eV": [1.035, 1.069, 1.103], "(0/-1)_above_the_valence_band_eV": [1.319, 1.35, 1.382]}}, "run_times": ["HSE06 relaxation and search for lower states of the perfect supercell, in the DFT code (170 atoms): 29 s on one H200.", "HSE06 relaxation and search for lower states, in the DFT code, 3 runs (170 atoms): 29 to 34 s each on one H200.", "HSE06 relaxations and searches for lower states under strain of the perfect supercell, in the DFT code, 2 runs (170 atoms): 53 to 57 s each on one H200.", "HSE06 relaxations and searches for lower states under strain of the perfect supercell, in the DFT code (170 atoms): 91 s on one H100.", "HSE06 relaxations and searches for lower states under strain, in the DFT code, 3 runs (170 atoms): 177 to 218 s each on one H200.", "DD-r²SCAN relaxation and search for lower states of the perfect supercell, in the DFT code (170 atoms): 42 s on one H200.", "DD-r²SCAN relaxation and search for lower states, in the DFT code, 3 runs (170 atoms): 38 to 53 s each on one H200.", "r²SCAN relaxation and search for lower states of the perfect supercell, in the DFT code (170 atoms): 139 s on 8 vCPUs (AMD EPYC).", "r²SCAN relaxation and search for lower states, in the DFT code, 3 runs (170 atoms): 144 to 676 s each on 8 vCPUs (AMD EPYC, Intel Xeon).", "r²SCAN relaxation and search for lower states of the perfect supercell, in the DFT code (340 atoms): 209 s on 32 vCPUs (Intel Xeon).", "r²SCAN relaxation and search for lower states, in the DFT code, 3 runs (340 atoms): 187 to 685 s each on 32 vCPUs (AMD EPYC, Intel Xeon)."]}